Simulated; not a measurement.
{"material": "Pm-3m NiAl(110) on I-42m Cu₂CdSnTe₄(001)", "family": "metals on semiconductors and insulators", "design": {"substrate": "Cu2CdSnTe4", "film": "NiAl", "fit": 1}, "method": "One abrupt interface between two stoichiometric slabs in vacuum, at 0 K, with the film strained to the substrate. Indices are on the axes of each space group's standard setting. Each crystal was relaxed beforehand in r²SCAN+rVV10 in VASP. The learned potential PET-MAD ranked its faces and endings, and with D3 chose the arrangement, and but for magnetic metals and some other magnets set the film's thinning and inner displacements and each slab's far face, which DFT holds as they are. r²SCAN+rVV10 in our DFT code (PAW, 480 eV, dipole correction) relaxed up to 6 Å on each side of the interface, and the same atoms of each slab alone, for up to three pairs of endings. The values are those of the pair with the highest work of separation less the cost of its two cuts, which is the potential's less what the bare slabs gain in DFT. Band edges are those of the unstrained bulk crystals in HSE06, plus any spin–orbit shift from r²SCAN in VASP, lined up by the atoms' potentials in each slab's middle, and followed to the interface along any field there.", "check_against_measurements": {"summary": "The barriers were compared with published measurements on 249 pairs, whatever face was measured and with a pair's two barriers related by its measured gap, and were 0.45 eV off for electrons and 0.53 for holes (root mean square), with the largest misses on wide gaps. Their differences between two substrates under one metal beat predicting none, though for electrons only narrowly without the gaps of over 5 eV, but those between two metals on one substrate didn't: they were 0.44 eV off against 0.38, though 70% of those measured at 0.2 eV or more had the right sign. The works were compared with those of 62 pairs, mostly from liquid drops on ceramics or glass and then raised by 28% (the median by which the solid metals' calculated surface energies exceed their liquids' measured surface tensions), and were 0.76 J/m² too high on average, most of all on nitrides, SiC and diamond, and their differences were worse than predicting none (1.04 against 0.54 J/m²). The dipole is unchecked. Where two metals' barriers were calculated to differ by 0.65 eV or more, the measured difference was typically a third of that, so a ranking of metals is the calculation's, and may not hold in real contacts. The 25 electron barriers that were calculated at 0.6 eV or less, with 1.5 eV or more for holes, were 0.5 eV too low on average. About a fifth of the library was added after this comparison: most of its magnets, ordered alloys and semimetals, every crystal of over 24 atoms, and those with Pr, Nd or a noble gas. Eleven electron barriers with those metals, seven of them Cr's, were then 0.77 eV off, or 0.43 without Cr on BN, which was 2.2 eV too low. Three more were stopped unfinished.", "properties": {"electron barrier": {"bar": "missed, with an error in a change of substrate of 0.63 eV, against a bar of 0.40 and 1.31 for predicting no change", "least_change_taken_as_resolved": "0.65 eV"}, "hole barrier": {"bar": "missed, with an error in a change of substrate of 0.80 eV, against a bar of 0.40 and 1.71 for predicting no change", "least_change_taken_as_resolved": "0.8 eV"}}, "failed": {"a barrier's change between two metals on one substrate": "an error of 0.44 eV, against a bar of 0.40 and 0.38 for predicting no change", "work of separation": "an error in a change of 1.04 J/m², against a bar of 0.45 and 0.54 for predicting no change"}}, "warnings": ["Spin–orbit coupling may close or invert Cu₂CdSnTe₄'s gap, which these edges don't allow for, so they may be out by a few tenths of an eV.", "Nothing tests how far the two crystals would react in time, or whether this interface could be grown. Other faces, endings or oxygen contents can give very different values."], "caution": "Some of these results are doubtful; see the notes after them.", "substrate": {"formula": "Cu2CdSnTe4", "space_group": "I-42m", "lattice_lengths_A": [6.214, 6.214, 12.35], "face": "(001)", "cells_in_the_ending": 1, "outer_planes_before_relaxing": "Cu, Te₂ at 1.3 Å (the cut goes through a plane of Cu₂, and leaves it partly filled, with Cu)", "on_the_relaxed_bare_face": "each element's outermost atom lies at a depth of 0.0 Å for Te, 0.0 Å for Cu, 1.7 Å for Cd and 1.8 Å for Sn", "hse06_gap_eV": 0.51, "r2scan_rvv10_gap_without_spin_orbit_coupling_eV": 0.17, "spin_orbit_coupling_included": true, "bare_ionisation_energy_eV": 4.88, "bare_electron_affinity_eV": 4.36}, "film": {"formula": "NiAl", "space_group": "Pm-3m", "lattice_lengths_A": [2.857, 2.857, 2.857], "face": "(110)", "cells_in_the_ending": 1, "outer_planes_before_relaxing": "NiAl, NiAl at 2.0 Å", "on_the_relaxed_bare_face": "each element's outermost atom lies at a depth of 0.0 Å for Al and 0.2 Å for Ni", "note": "The lattice lengths are the unstrained crystal's, and the bare levels the strained film's.", "bare_work_function_eV": 4.87}, "fit": "10 cells of NiAl(110) on 3 of Cu₂CdSnTe₄(001), with [2-2-1] along [110], in 115.8 Å² and 216 atoms; the film is strained by +3.2% and −2.7% in the plane and +0.6% along its normal", "values": {"electron_barrier_eV": 0.35, "hole_barrier_eV": 0.16, "work_of_separation_J_per_m2": 1.26, "shortest_distance_across_A": 2.44, "interface_dipole_eV": 0.16}, "standard_errors": {"electron_barrier_eV": 0.2, "hole_barrier_eV": 0.2, "interface_dipole_eV": 0.2}, "definitions": {"electron_barrier_eV": "The substrate's conduction edge less the Fermi level.", "hole_barrier_eV": "The Fermi level less the substrate's valence edge.", "work_of_separation_J_per_m2": "The energy to part the interface into two relaxed slabs, with the film still strained.", "shortest_distance_across_A": "The shortest distance between an atom of the substrate and one of the film.", "interface_dipole_eV": "How far joining raises the film's levels against the substrate's, from where a common vacuum level puts them.", "standard_errors": "Rough allowances for tied endings, a field in a slab, charge in r²SCAN's bands or a semimetal's gap on the k-mesh. They aren't statistical, and leave out the method's own error."}, "search": ["the learned potential PET-MAD, with D3's dispersion, relaxed 32 placings, and has a work of separation of 1.21 J/m² for this one", "Cu₂CdSnTe₄ ends, before relaxing and in one cell of its face, in Cu, Te₂ at 1.3 Å (the cut goes through a plane of Cu₂, and leaves it partly filled, with Cu)", "NiAl ends, before relaxing and in one cell of its face, in NiAl, NiAl at 2.0 Å"], "other_endings": [], "bonding": "shortest distance across 2.44 Å (Ni–Cu, the film's atom first); contacts within 1.17 times their covalent radii and 0.7 Å of both atoms' shortest: Ni–Cu 5.2 per nm² at 2.44–2.55 Å, Al–Cu 2.6 per nm² at 2.50–2.69 Å, Ni–Te 9.5 per nm² at 2.53–2.98 Å, Al–Te 6.9 per nm² at 2.64–2.98 Å", "structure": {"cell_A": [[6.214, 6.214, 0.0], [-12.427, 6.214, 0.0], [0.0, 0.0, 48.0]], "symbols": "Cu Te Te Cd Sn Te Te Cu Cu Te Te Cd Sn Te Te Cu Cu Te Te Cd Sn Te Te Cu Cu Te Te Cd Sn Te Te Cu Cu Te Te Cd Sn Te Te Cu Cu Te Te Cd Sn Te Te Cu Cu Te Te Cd Sn Te Te Cu Cu Te Te Cd Sn Te Te Cu Cu Te Te Cd Sn Te Te Cu Cu Te Te Cd Sn Te Te Cu Cu Te Te Cd Sn Te Te Cu Cu Te Te Cd Sn Te Te Cu Ni Al Ni Al Ni Al Ni Al Ni Al Ni Al Ni Al Ni Al Ni Al Ni Al Ni Al Ni Al Ni Al Ni Al Ni Al Ni Al Ni Al Ni Al Ni Al Ni Al Ni Al Ni Al Ni Al Ni Al Ni Al Ni Al Ni Al Ni Al Ni Al Ni Al Ni Al Ni Al Ni Al Ni Al Ni Al Ni Al Ni Al Ni Al Ni Al Ni Al Ni Al Ni Al Ni Al Ni Al Ni Al Ni Al Ni Al Ni Al Ni Al Ni Al Ni Al Ni Al Ni Al Ni Al Ni Al Ni Al Ni Al Ni Al Ni Al Ni Al", "substrate_atoms": 96, "positions_from_the_learned_potential_A": [[-3.1, 6.24, 6.74], [-1.33, 7.89, 6.74], [-4.84, 10.78, 6.74], [-3.11, 9.31, 8.44], [-6.22, 6.21, 8.52], [-4.66, 7.75, 10.25], [-7.77, 4.67, 10.25], [-6.21, 9.32, 11.58], [-3.11, 6.21, 11.58], [-4.65, 10.86, 12.91], [-1.57, 7.78, 12.91], [-6.21, 6.21, 14.67], [-3.11, 9.32, 14.67], [-7.78, 4.65, 16.42], [-4.65, 7.78, 16.42], [-3.11, 6.21, 17.75], [-6.21, 9.32, 17.75], [-1.54, 7.75, 19.09], [-4.67, 10.89, 19.09], [-3.11, 9.32, 20.84], [-6.21, 6.21, 20.84], [-4.67, 7.75, 22.6], [-7.75, 4.67, 22.6], [-6.21, 9.32, 23.93], [-3.11, 6.21, 23.93], [-4.62, 10.88, 25.19], [-1.56, 7.78, 25.36], [-6.08, 6.35, 26.98], [-3.19, 9.33, 27.1], [-7.13, 4.28, 28.82], [-3.69, 6.45, 28.8], [-4.53, 8.87, 29.21], [-9.31, 6.24, 6.74], [-7.54, 7.89, 6.74], [1.37, 4.56, 6.74], [-9.32, 9.31, 8.44], [-6.22, 12.42, 8.52], [-10.88, 7.75, 10.25], [4.66, 4.67, 10.25], [0.0, 3.11, 11.58], [-9.32, 6.21, 11.58], [1.57, 4.65, 12.91], [-7.78, 7.78, 12.91], [0.0, 0.0, 14.67], [3.11, 3.11, 14.67], [4.65, 4.65, 16.42], [1.57, 1.57, 16.42], [-9.32, 6.21, 17.75], [-0.0, 3.11, 17.75], [-7.75, 7.75, 19.09], [1.54, 4.67, 19.09], [3.11, 3.11, 20.84], [0.0, 0.0, 20.84], [1.54, 1.54, 22.6], [4.67, 4.67, 22.6], [0.0, 3.11, 23.93], [-9.32, 6.21, 23.93], [1.6, 4.57, 25.22], [-7.77, 7.79, 25.3], [0.47, 0.54, 26.68], [3.78, 3.81, 26.95], [-6.06, 11.04, 29.01], [-9.88, 7.89, 28.6], [-0.09, 1.53, 29.15], [3.11, 6.24, 6.74], [-1.33, 1.68, 6.74], [-4.84, 4.56, 6.74], [-3.11, 3.1, 8.44], [-0.0, 6.21, 8.52], [1.55, 7.75, 10.25], [-1.56, 4.67, 10.25], [-0.0, 9.32, 11.58], [3.11, 6.21, 11.58], [-4.65, 4.65, 12.91], [-1.57, 1.57, 12.91], [-0.0, 6.21, 14.67], [-3.11, 3.11, 14.67], [-1.57, 4.65, 16.42], [1.57, 7.78, 16.42], [3.11, 6.21, 17.75], [0.0, 9.32, 17.75], [-1.54, 1.54, 19.09], [-4.67, 4.67, 19.09], [-3.11, 3.11, 20.84], [-0.0, 6.21, 20.84], [1.54, 7.75, 22.6], [-1.54, 4.67, 22.6], [-0.0, 9.32, 23.93], [3.11, 6.21, 23.93], [-4.62, 4.63, 25.25], [-1.72, 1.65, 25.31], [-0.14, 5.92, 26.98], [-3.73, 2.71, 27.13], [-1.41, 3.74, 28.68], [2.12, 5.83, 28.99], [0.87, 8.36, 29.11], [-5.58, 6.67, 41.14], [-6.82, 4.49, 41.26], [-7.45, 5.73, 39.14], [-4.96, 5.42, 39.2], [-5.58, 6.66, 37.16], [-6.83, 4.49, 37.15], [-7.45, 5.72, 35.11], [-4.97, 5.42, 35.12], [-5.58, 6.64, 33.06], [-6.86, 4.47, 33.09], [-7.46, 5.68, 31.06], [-4.99, 5.4, 31.04], [-1.85, 8.53, 41.14], [-3.09, 6.35, 41.26], [-3.72, 7.59, 39.14], [-1.23, 7.28, 39.2], [-1.86, 8.53, 37.16], [-3.1, 6.35, 37.15], [-3.72, 7.58, 35.13], [-1.24, 7.29, 35.11], [-1.89, 8.51, 33.06], [-3.1, 6.32, 33.06], [-3.7, 7.58, 31.11], [-1.22, 7.29, 31.06], [-4.33, 4.18, 41.14], [0.64, 8.22, 41.26], [-6.2, 3.24, 39.14], [-3.72, 2.93, 39.2], [-4.34, 4.18, 37.16], [0.63, 8.21, 37.15], [-6.21, 3.25, 35.13], [-3.72, 2.94, 35.11], [-4.36, 4.18, 33.08], [0.61, 8.23, 33.1], [-6.24, 3.25, 31.08], [-3.76, 2.93, 31.05], [-0.6, 6.04, 41.14], [-1.85, 3.87, 41.26], [-2.47, 5.11, 39.14], [0.01, 4.8, 39.2], [-0.61, 6.04, 37.16], [-1.86, 3.87, 37.15], [-2.48, 5.11, 35.1], [0.01, 4.8, 35.12], [-0.61, 6.05, 33.09], [-1.87, 3.88, 33.06], [-2.44, 5.07, 30.96], [0.02, 4.83, 31.08], [-3.09, 1.69, 41.14], [1.88, 5.73, 41.26], [1.25, 6.97, 39.14], [3.74, 6.66, 39.2], [-3.1, 1.69, 37.16], [1.87, 5.73, 37.15], [1.25, 6.98, 35.14], [3.73, 6.67, 35.12], [-3.11, 1.71, 33.06], [1.87, 5.76, 33.13], [1.21, 6.99, 31.12], [3.79, 6.69, 31.05], [0.64, 3.56, 41.14], [-0.6, 1.38, 41.26], [-1.23, 2.62, 39.14], [1.25, 2.31, 39.2], [0.63, 3.55, 37.16], [-0.61, 1.38, 37.15], [-1.24, 2.63, 35.11], [1.25, 2.32, 35.11], [0.62, 3.57, 33.07], [-0.63, 1.39, 33.1], [-1.25, 2.63, 31.07], [1.25, 2.32, 31.08], [4.37, 5.42, 41.14], [3.12, 3.25, 41.26], [2.5, 4.49, 39.14], [-7.44, 10.39, 39.2], [4.36, 5.42, 37.16], [3.12, 3.24, 37.15], [2.5, 4.49, 35.12], [-7.45, 10.39, 35.12], [4.34, 5.42, 33.07], [3.1, 3.21, 33.08], [2.45, 4.5, 31.18], [-7.58, 10.32, 31.09], [-10.55, 7.29, 41.14], [-5.57, 11.32, 41.26], [0.01, 0.14, 39.14], [-9.93, 6.04, 39.2], [-10.56, 7.28, 37.16], [-5.58, 11.32, 37.15], [0.0, 0.15, 35.13], [-9.94, 6.04, 35.12], [-10.58, 7.26, 33.08], [-5.62, 11.31, 33.15], [-0.01, 0.1, 31.16], [-9.94, 6.01, 31.09], [-6.82, 9.15, 41.14], [-8.06, 6.97, 41.26], [-8.69, 8.22, 39.14], [-6.2, 7.91, 39.2], [-6.83, 9.15, 37.16], [-8.07, 6.97, 37.15], [-8.69, 8.21, 35.1], [-6.21, 7.89, 35.11], [-6.84, 9.13, 33.09], [-8.08, 6.95, 33.06], [-8.73, 8.15, 31.04], [-6.24, 7.89, 31.05], [-9.3, 4.8, 41.14], [-4.33, 8.84, 41.26], [-4.96, 10.08, 39.14], [-2.47, 9.77, 39.2], [-9.31, 4.8, 37.16], [-4.34, 8.84, 37.15], [-4.96, 10.07, 35.15], [-2.48, 9.76, 35.12], [-9.33, 4.77, 33.1], [-4.37, 8.81, 33.11], [-4.98, 10.11, 31.2], [-2.57, 9.74, 31.03]], "relaxed_positions_A": [[-3.1, 6.24, 6.74], [-1.33, 7.89, 6.74], [-4.84, 10.78, 6.74], [-3.11, 9.31, 8.44], [-6.22, 6.21, 8.52], [-4.66, 7.75, 10.25], [-7.77, 4.67, 10.25], [-6.21, 9.32, 11.58], [-3.11, 6.21, 11.58], [-4.65, 10.86, 12.91], [-1.57, 7.78, 12.91], [-6.21, 6.21, 14.67], [-3.11, 9.32, 14.67], [-7.78, 4.65, 16.42], [-4.65, 7.78, 16.42], [-3.11, 6.21, 17.75], [-6.21, 9.32, 17.75], [-1.54, 7.75, 19.09], [-4.67, 10.89, 19.09], [-3.11, 9.32, 20.84], [-6.21, 6.21, 20.84], [-4.67, 7.75, 22.6], [-7.75, 4.67, 22.6], [-6.21, 9.32, 23.93], [-3.11, 6.21, 23.93], [-4.66, 10.93, 25.2], [-1.68, 7.89, 25.28], [-5.71, 6.98, 27.1], [-3.22, 9.43, 27.14], [-6.95, 4.43, 28.85], [-3.11, 6.43, 28.94], [-4.68, 8.62, 29.07], [-9.31, 6.24, 6.74], [-7.54, 7.89, 6.74], [1.37, 4.56, 6.74], [-9.32, 9.31, 8.44], [-6.22, 12.42, 8.52], [-10.88, 7.75, 10.25], [4.66, 4.67, 10.25], [0.0, 3.11, 11.58], [-9.32, 6.21, 11.58], [1.57, 4.65, 12.91], [-7.78, 7.78, 12.91], [0.0, 0.0, 14.67], [3.11, 3.11, 14.67], [4.65, 4.65, 16.42], [1.57, 1.57, 16.42], [-9.32, 6.21, 17.75], [0.0, 3.11, 17.75], [-7.75, 7.75, 19.09], [1.54, 4.67, 19.09], [3.11, 3.11, 20.84], [0.0, 0.0, 20.84], [1.54, 1.54, 22.6], [4.67, 4.67, 22.6], [0.0, 3.11, 23.93], [-9.32, 6.21, 23.93], [1.51, 4.64, 25.26], [-7.77, 7.79, 25.28], [0.29, 0.52, 26.66], [3.71, 3.74, 26.9], [-6.15, 10.9, 28.99], [-9.84, 7.76, 28.68], [-0.09, 1.32, 29.16], [3.11, 6.24, 6.74], [-1.33, 1.68, 6.74], [-4.84, 4.56, 6.74], [-3.11, 3.1, 8.44], [-0.0, 6.21, 8.52], [1.55, 7.75, 10.25], [-1.56, 4.67, 10.25], [0.0, 9.32, 11.58], [3.11, 6.21, 11.58], [-4.65, 4.65, 12.91], [-1.57, 1.57, 12.91], [0.0, 6.21, 14.67], [-3.11, 3.11, 14.67], [-1.57, 4.65, 16.42], [1.57, 7.78, 16.42], [3.11, 6.21, 17.75], [0.0, 9.32, 17.75], [-1.54, 1.54, 19.09], [-4.67, 4.67, 19.09], [-3.11, 3.11, 20.84], [0.0, 6.21, 20.84], [1.54, 7.75, 22.6], [-1.54, 4.67, 22.6], [0.0, 9.32, 23.93], [3.11, 6.21, 23.93], [-4.72, 4.79, 25.35], [-1.8, 1.71, 25.26], [0.23, 6.6, 26.87], [-3.76, 2.82, 27.13], [-1.31, 3.54, 28.71], [2.17, 5.71, 29.05], [0.83, 8.24, 29.04], [-5.56, 6.61, 41.14], [-6.81, 4.44, 41.26], [-7.43, 5.68, 39.14], [-4.95, 5.37, 39.2], [-5.57, 6.61, 37.16], [-6.82, 4.43, 37.15], [-7.42, 5.67, 35.12], [-4.94, 5.37, 35.1], [-5.57, 6.59, 33.03], [-6.83, 4.42, 33.09], [-7.44, 5.62, 31.08], [-4.95, 5.36, 31.01], [-1.84, 8.48, 41.14], [-3.08, 6.3, 41.26], [-3.71, 7.54, 39.14], [-1.22, 7.23, 39.2], [-1.85, 8.47, 37.16], [-3.09, 6.3, 37.15], [-3.7, 7.54, 35.15], [-1.22, 7.24, 35.09], [-1.86, 8.47, 33.0], [-3.09, 6.3, 33.08], [-3.75, 7.56, 31.12], [-1.2, 7.24, 30.97], [-4.32, 4.13, 41.14], [0.65, 8.17, 41.26], [-6.19, 3.19, 39.14], [-3.71, 2.88, 39.2], [-4.33, 4.12, 37.16], [0.64, 8.16, 37.15], [-6.19, 3.2, 35.14], [-3.7, 2.9, 35.1], [-4.33, 4.14, 33.03], [0.63, 8.19, 33.09], [-6.24, 3.2, 31.02], [-3.76, 2.86, 31.01], [-0.59, 5.99, 41.14], [-1.84, 3.82, 41.26], [-2.46, 5.06, 39.14], [0.02, 4.75, 39.2], [-0.6, 5.99, 37.16], [-1.84, 3.81, 37.15], [-2.44, 5.08, 35.12], [0.03, 4.76, 35.1], [-0.62, 6.0, 33.02], [-1.85, 3.82, 33.08], [-2.46, 5.01, 31.03], [0.02, 4.75, 31.05], [-3.08, 1.64, 41.14], [1.89, 5.68, 41.26], [1.26, 6.92, 39.14], [3.75, 6.61, 39.2], [-3.09, 1.64, 37.16], [1.88, 5.68, 37.15], [1.27, 6.95, 35.15], [3.75, 6.63, 35.11], [-3.09, 1.66, 33.03], [1.87, 5.71, 33.14], [1.22, 6.93, 31.12], [3.8, 6.62, 31.05], [0.65, 3.51, 41.14], [-0.59, 1.33, 41.26], [-1.22, 2.57, 39.14], [1.26, 2.26, 39.2], [0.64, 3.5, 37.16], [-0.6, 1.33, 37.15], [-1.21, 2.59, 35.11], [1.27, 2.27, 35.11], [0.62, 3.51, 33.05], [-0.61, 1.32, 33.09], [-1.26, 2.56, 31.05], [1.24, 2.23, 31.07], [4.38, 5.37, 41.14], [3.14, 3.19, 41.26], [2.51, 4.44, 39.14], [-7.43, 10.34, 39.2], [4.37, 5.37, 37.16], [3.13, 3.19, 37.15], [2.54, 4.45, 35.13], [-7.43, 10.33, 35.12], [4.35, 5.35, 33.08], [3.1, 3.15, 33.12], [2.43, 4.43, 31.21], [-7.59, 10.25, 31.1], [-10.54, 7.23, 41.14], [-5.56, 11.27, 41.26], [0.02, 0.09, 39.14], [-9.92, 5.99, 39.2], [-10.55, 7.23, 37.16], [-5.57, 11.27, 37.15], [0.03, 0.1, 35.13], [-9.91, 5.98, 35.11], [-10.56, 7.19, 33.07], [-5.6, 11.23, 33.15], [0.0, -0.03, 31.19], [-9.92, 5.96, 31.05], [-6.81, 9.1, 41.14], [-8.05, 6.92, 41.26], [-8.68, 8.16, 39.14], [-6.19, 7.85, 39.2], [-6.82, 9.1, 37.16], [-8.06, 6.92, 37.15], [-8.67, 8.15, 35.13], [-6.19, 7.84, 35.1], [-6.84, 9.05, 33.06], [-8.06, 6.89, 33.07], [-8.73, 8.11, 31.09], [-6.25, 7.83, 31.0], [-9.29, 4.75, 41.14], [-4.32, 8.79, 41.26], [-4.95, 10.03, 39.14], [-2.46, 9.72, 39.2], [-9.3, 4.75, 37.16], [-4.33, 8.78, 37.15], [-4.93, 10.02, 35.16], [-2.46, 9.71, 35.1], [-9.31, 4.71, 33.06], [-4.36, 8.77, 33.11], [-4.94, 10.07, 31.13], [-2.55, 9.7, 30.98]], "largest_force_eV_per_A": 0.036}, "notes_on_the_results": {"known_limit": "Against measurements of liquid metals on crystals with a gap, this method's works of separation did worse than predicting no change. They are those of ideal, clean faces, and can be many times the measured ones, above all on diamond, SiC and nitrides. Our DFT code often warns that a k-mesh, which is shifted off Γ, lacks the crystal's symmetry. For 107 bulk crystals with that warning, the HSE06 gaps were within 0.1 eV of VASP's. Its effect on the slabs is untested. ", "warnings": ["Cu₂CdSnTe₄'s bare levels, and so the dipole, are those of its partly filled plane, and may be far from a real surface's. So may the line-up, where the crystals hardly bond.", "The Fermi level has reached r²SCAN's own valence band, whose carriers hold it back, so the barriers are less sure. The edges are read just behind the relaxed atoms.", "The joined cell has rearranged, moving an atom of Te in Cu₂CdSnTe₄ by 2.2 Å, and another search could end elsewhere.", "Alone, the slab of Cu₂CdSnTe₄ has rearranged, moving an atom of Cu by 1.3 Å. Its bare levels are that slab's, and the work is measured against it."]}, "run_times": ["structure search with the learned potential PET-MAD and D3 (216 atoms): 421 s on 16 vCPUs (AMD EPYC).", "r²SCAN+rVV10 potentials and edges of a bulk crystal in our DFT code (8 atoms): 8 s on 16 vCPUs (AMD EPYC).", "HSE06 band edges of a bulk crystal in our DFT code (8 atoms): 22 s on 16 vCPUs (Intel Xeon).", "r²SCAN+rVV10 relaxation of a slab in our DFT code, 3 runs (96 to 216 atoms): 161 to 1,268 s each on 16 vCPUs (AMD EPYC, Intel Xeon).", "r²SCAN+rVV10 single point of a slab in our DFT code (216 atoms): 2,031 s on 60 vCPUs (Intel Xeon).", "r²SCAN+rVV10 single point of a slab in our DFT code, 2 runs (96 to 120 atoms): 124 to 268 s each on 16 vCPUs (Intel Xeon)."]}